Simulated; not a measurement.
{"formula": "Y3Ru2", "space_group": "I4/mmm", "property": "plasma frequency and Fermi velocity", "method": {"name": "r²SCAN+rVV10", "program": "The DFT code and BoltzTraP2 26.3.1", "known_error": "In our tests on 28 metals, its plasma frequencies missed the measured ones by 13% in the median and were mostly too high, most of all in the magnets Fe and FeSn, at 1.7 and 2.6 times the measured."}, "notes": ["BoltzTraP2 interpolated the bands from 198 irreducible k-points. The sums over the Fermi surface are at 300 K, without spin–orbit coupling. The plasma frequency is Drude's, unscreened. All electrons are taken to have one mean free path λ, which isn't calculated. Correlations that make electrons heavier are left out."], "values": {"plasma_frequency_eV": 4.39, "rms_fermi_velocity_1e5_m_per_s": 6.12, "resistivity_times_mean_free_path_1e-16_ohm_m2": 16.1, "lowest_plasma_frequency_eV": 4.08, "highest_plasma_frequency_eV": 4.95, "resistivity_times_mean_free_path_along_best_axis_1e-16_ohm_m2": 13.2, "resistivity_times_mean_free_path_along_worst_axis_1e-16_ohm_m2": 18.1}, "structure": {"cell": {"a": 3.411, "c": 19.299}, "sites": [["Y", "2a", 0, 0, 0], ["Y", "4e", 0, 0, 0.1714], ["Ru", "4e", 0, 0, 0.4085]], "relaxed_in": "r²SCAN+rVV10", "starting_structure": "a guess, made by putting other elements into another crystal's structure, and relaxing or resizing it with learned potentials"}, "ground_state": {"method": "r²SCAN+rVV10", "program": "dft", "energy_above_hull_meV_per_atom": 0, "magnetic_order": "none"}, "notes_on_the_results": {"notes": ["The plasma frequency is 4.08 eV in the ab plane and 4.95 along c, with a root mean square of 4.39. On their own k-mesh, these sums have 0.44 states per eV and atom at the Fermi level.", "The resistivity times λ is 18.1 × 10⁻¹⁶ Ω m² in the ab plane and 13.2 along c, with a harmonic mean of 16.1."]}, "run_times": {"this_property": ["r²SCAN+rVV10 single point with band energies, 2 runs (5 atoms, 400 k-points): 10 s (bands at 72 k-points) and 13 s (bands at 198 k-points) on 4 vCPUs (AMD EPYC).", "r²SCAN+rVV10 single point with band energies (5 atoms, 400 k-points, bands at 320 k-points): 8 s on 16 vCPUs (AMD EPYC).", "BoltzTraP2, band interpolation and Boltzmann transport, 2 runs (5 atoms): 4 s (4 bands, 72 irreducible k-points) and 6 s (5 bands, 198 irreducible k-points) on 4 vCPUs (AMD EPYC).", "Together these used 4.3 vCPU-minutes."]}}